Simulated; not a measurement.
{"series": "Pairs of a vacancy of As with a defect on a site of As in zinc-blende GaAs, at the charge 0", "what_changes": "the partner", "about": "These values are gathered from the members' own records, and the series may have further members that aren't given here. A pair of members is compared in the methods that have both. The methods disagree on it if two put it in opposite orders, each by more than any stated margin, and it's otherwise too close to tell if one is within that margin. Signs are counted likewise. A percentage is null where the mean size is within the margin. Agreement between methods doesn't show that they're right.", "quantities": [{"quantity": "the relaxation volume, in Å³", "methods_and_checks": ["Plane-wave PAW DFT, from supercells' stresses, with each method on its own lattice. Against measurements, and as a share of their mean size, HSE06 missed the volumes of 12 dopants in Si, Ge, GaAs and diamond by 20% on average, the pressure shifts of 16 levels in Si, Ge, GaAs and InP by 19%, and the traceless dipoles of 6 defects in Si and diamond by 26%, with every clear sign right. Most of those levels' shifts are largely the band's own. No other host was checked, and so no oxide or nitride."], "members": [{"member": "C on a site of As", "HSE06": -35.3, "DD-r²SCAN": -34.7, "r²SCAN": -35.0}, {"member": "Ga on a site of As", "HSE06": -6.3, "DD-r²SCAN": -7.3, "r²SCAN": -7.9}, {"member": "Si on a site of As", "HSE06": -9.1, "DD-r²SCAN": -9.4, "r²SCAN": -9.8}], "agreement": {"margin": 0.7, "all methods": {"on_each_member's_sign": {"agree": 3, "disagree": 0}, "on_each_pair's_order": {"agree": 3, "disagree": 0}}, "DD-r²SCAN against HSE06": {"on_each_member's_sign": {"agree": 3, "disagree": 0}, "on_each_pair's_order": {"agree": 3, "disagree": 0}, "mean_difference": -0.233, "mean_absolute_difference_as_percent_of_the_mean_size": 3.7, "mean_absolute_difference_in_changes_between_members_as_percent_of_their_mean_size": 5.5}, "r²SCAN against HSE06": {"on_each_member's_sign": {"agree": 3, "disagree": 0}, "on_each_pair's_order": {"agree": 3, "disagree": 0}, "mean_difference": -0.667, "mean_absolute_difference_as_percent_of_the_mean_size": 5.1, "mean_absolute_difference_in_changes_between_members_as_percent_of_their_mean_size": 6.6}}}]}